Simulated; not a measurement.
{"formula": "RaCoCm2S5", "space_group": "I4/mcm", "property": "magnetic ordering temperature, exchange couplings and magnons", "method": {"name": "r²SCAN linear response, with a classical Monte Carlo", "program": "The DFT code and UppASD 6.0.2", "known_error": "On insulators it came within a fifth of the measured ordering temperature for 10 of 16 in our first test, but within a quarter for only 3 of 11 in a second, where it gave 0.5 to 5 times the measured one."}, "notes": ["The spins are turned slightly, with all the electrons free to relax, and the energy is mapped on E = −Σ J e·e over pairs of unit vectors, so a positive J favours parallel spins.", "The response is on a k-mesh of 75 points, with 372 empty bands and a smearing of 0.05 eV.", "The Curie–Weiss temperature is much rougher than an ordering temperature, and can have the wrong sign where couplings compete.", "The remaining notes are on the crystal's structure and ground state.", "Nearly all the compounds of Cm and Ra from which the hull is built are copies of like elements' compounds, so a missing competing phase is likelier than usual.", "r²SCAN can choose the wrong magnetic order, or give one to a crystal that really has none."], "caution": "Some of these results are doubtful; see the notes after them.", "structure": {"cell": {"a": 7.821, "c": 13.601}, "sites": [["Ra", "4a", 0, 0, 0.25], ["Co", "4b", 0, 0.5, 0.25], ["Cm", "8h", 0.1632, 0.6632, 0], ["S", "4c", 0, 0, 0], ["S", "16l", 0.1449, 0.6449, 0.3675]], "relaxed_in": "r²SCAN", "starting_structure": "a guess, made by putting other elements into another crystal's structure, with its cell estimated from like compounds, by learned potentials and a fit to DFT's volumes"}, "values": {"neel_temperature_K": null}, "ground_state": {"method": "r²SCAN", "program": "dft", "energy_above_hull_meV_per_atom": 12, "magnetic_order": "antiferromagnetic"}, "notes_on_the_results": {"notes": ["Because of the f moments of Cm, none of the figures below is given as a value.", "In this calculation it is an insulator. Its spins are Co 2.90 and Cm 6.99 μB, with what they induce around them. Spin–orbit coupling is left out, and the functional describes the f moments of Cm badly, so what follows may be far from the truth.", "The chief couplings in meV, each with the first atom's number of such neighbours and how their spins lie: Cm–Cm +1.07 (1 at 3.61 Å, parallel), −2.08 (4 at 4.14 Å, opposed); Co–Cm −7.15 (4 at 3.85 Å, opposed), +1.01 (4 at 5.04 Å, parallel); Co–Co −1.37 (4 at 5.53 Å, opposed), −2.39 (2 at 6.80 Å, parallel).", "All of one atom's couplings add up to: Co +35.5, Cm +24.8 meV. In such a sum each counts as positive where it favours this order. The model fades them out between 7 and 14 Å, and each sum is of the faded ones, though the chief couplings are given whole. In the model, parallel spins lie 28 meV per spin above this order, with the structure held.", "In the model this order is stable against every small turn, so no spiral, canting or other order lies lower.", "In a classical Monte Carlo (UppASD) it orders at 75 K, against 112 K in mean field. The Curie–Weiss temperature is −74 K for these classical spins.", "Magnons, by UppASD's linear spin-wave theory without anisotropy: their band is 25 meV wide, and long waves travel at 2.9 km/s in the fastest direction and 2.4 in the slowest.", "In our tests this response put near neighbours' couplings up to about 4 meV too far in favour of the order that it started from. With couplings as weak as these, that can decide whether the order is stable, and raise its temperature and its magnons' energies and speeds.", "With the same couplings, quantum spins that all had one S would have mean-field and Curie–Weiss temperatures (S + 1)/S times as large as these classical ones. But the model's moments differ in size, and if the real spins do too, no such factor holds.", "The remaining notes are on the crystal's structure and ground state.", "The ground state's band edges weren't searched for again with spin–orbit coupling, so its gap with that may be too wide.", "Without a U, the gap in r²SCAN of a compound with moments on an open d shell can be several times too narrow."]}, "run_times": {"this_property": ["r²SCAN single point (36 atoms, 18 k-points, spin-polarised, light settings): 15 s on 16 vCPUs (AMD EPYC).", "r²SCAN single point with exchange couplings (36 atoms, 75 k-points, spin-polarised): 40 min on 32 vCPUs (Intel Xeon).", "UppASD, classical Heisenberg Monte Carlo temperature scan with the model's ground state and spin waves (12 spins and 928 couplings per cell, supercells of some thousands of spins): 27 s on 16 vCPUs (AMD EPYC).", "Together these used 21 vCPU-hours."]}}